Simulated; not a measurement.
{"formula": "K4PtP2S8", "space_group": "P-1", "property": "orbital make-up of the electronic states", "method": {"name": "r²SCAN+rVV10, with Löwdin's projections of the states", "program": "our DFT code", "known_error": "In our tests on 61 crystals, our DFT code and VASP agreed within 0.05 eV on a centre and 1 point on a share nine times in ten, but another choice of orbitals often changes a share by 10 to 60% of itself, and typically moves a centre by 0.1 eV, or by 0.3 for an early metal's d and 0.7 for a metal's p."}, "notes": ["Our DFT code projects the states on free atoms' orbitals, made orthogonal by Löwdin's method, and our own script averages over energy, so counts and shares are approximate.", "A shell's centre is the mean energy of the middle 80% of its filled states, over all its element's atoms, and its marks are the means around their 10% and 90% points. Its count includes its share of the bonds, so a formally empty shell has one too.", "Energies are from the valence-band top, and states are counted down to −12 eV, or −17 for K 3p, P 3p and S 3p. A shell may have gaps between its marks, so its centre is a mean and needn't be a level. Weight in a distant band can pull a mark far out, and the centre too.", "The shares of the highest filled and the lowest empty state are means over any states that are degenerate with them. Those within 0.3 eV can differ, since a flatter band nearby can outweigh that state.", "The rest of the states lies in shells that aren't named, such as most elements' outer s, or in no orbital, as between the atoms. Most metals' empty p shells aren't projected on, so their neighbours' counts and shares take in part of that weight.", "These states are calculated without spin–orbit coupling, which would split Pt 5d.", "The remaining notes are on the crystal's structure and ground state.", "The gap in r²SCAN+rVV10 is typically 20 to 30% too narrow, by our tests."], "structure": {"cell": {"a": 6.313, "b": 6.849, "c": 8.941, "alpha": 88.36, "beta": 82.43, "gamma": 84.55}, "sites": [["K", "2i", 0.2486, 0.7849, 0.5294], ["K", "2i", 0.2877, 0.3324, 0.1406], ["Pt", "1a", 0, 0, 0], ["P", "2i", 0.1762, 0.2707, 0.7352], ["S", "2i", 0.1355, 0.8064, 0.1915], ["S", "2i", 0.2446, 0.2618, 0.5084], ["S", "2i", 0.2263, 0.5285, 0.8192], ["S", "2i", 0.3268, 0.0357, 0.8488]], "relaxed_in": "r²SCAN+rVV10", "starting_structure": "a guess, made by putting other elements into another crystal's structure, and relaxing or resizing it with learned potentials"}, "values": {"filled_shells": {"K 3p": {"electrons_per_atom": 6.0, "centre_eV": -13.18, "lower_mark_eV": -13.4, "upper_mark_eV": -12.8}, "Pt 5d": {"electrons_per_atom": 8.7, "centre_eV": -2.28, "lower_mark_eV": -5.2, "upper_mark_eV": -0.2}, "P 3p": {"electrons_per_atom": 2.8, "centre_eV": null, "lower_mark_eV": null, "upper_mark_eV": -4.0}, "S 3p": {"electrons_per_atom": 4.7, "centre_eV": -2.57, "lower_mark_eV": -6.0, "upper_mark_eV": -0.6}}, "shares_within_0.3_eV_of_the_valence_band_top_percent": {"S 3p": 63, "Pt 5d": 34, "the rest": 3}, "shares_within_0.3_eV_of_the_conduction_band_bottom_percent": {"S 3p": 46, "Pt 5d": 30, "P 3p": 4, "the rest": 20}, "shares_of_the_highest_filled_state_percent": {"S 3p": 67, "Pt 5d": 30, "P 3p": 1, "the rest": 2}, "shares_of_the_lowest_empty_state_percent": {"S 3p": 44, "Pt 5d": 28, "P 3p": 5, "the rest": 22}}, "ground_state": {"method": "r²SCAN+rVV10", "program": "our DFT code", "energy_above_hull_meV_per_atom": 0, "magnetic_order": "none"}, "notes_on_the_results": {"notes": ["Part of P 3p lies far down, among the s bands, which pull its lower mark down to −13.3 eV, and can pull its centre too, which comes out at −7.79 eV, so neither is given as a value.", "The highest energy at which K 3p holds most of the states is −12.92 eV, with no empty range between that and the next filled states."]}, "run_times": {"this_property": ["Our DFT code, r²SCAN+rVV10 single point with density of states (15 atoms, 48 k-points, 504-point k-mesh for the density of states): 47 s on 16 vCPUs (AMD EPYC)."]}}